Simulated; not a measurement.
{"reaction": "Ti(CH3CH(CH3)O)4 + BH3 → TiH(CH3CH(CH3)O)3 + BH2OCH(CH3)2", "what": "Exchange of ligands in the gas: CH3CH(CH3)O on Ti changes places with H on the B of BH3.", "abbreviations": {"CH3CH(CH3)O": "isopropoxide"}, "about": "One reaction of two uncharged molecules in the gas. The first is a precursor for atomic layer or chemical vapour deposition, a fragment of one or the product of its earlier exchanges, and the other a co-reactant, etchant, by-product or radical that it may meet. Such reactions run where doses overlap, and are only analogues of those on a surface. The reaction was listed by rule, so the same pair may react faster in another way, and its molecules may never have been made. Each is taken as a monomer, though some, such as BH3 and many of Al's, dimerise. Formulas show which atoms are joined, and no multiple bonds.", "method": {"program": "PySCF 2.15.1, in Gaussian basis sets with density fitting. Elements beyond Kr have scalar-relativistic core potentials, and lighter ones no relativity.", "search": "The learned potential OrbMol-v2 searched each molecule's shapes, conformers and spins. It sought the path from random guesses with the bonds half made, and by drawing the free molecules together, and followed each saddle down on both sides. Isomers of one complex are taken to interconvert freely.", "structures": "The lowest few forms of each molecule and the lowest path's saddles were relaxed in ωB97X-D3(BJ), in def2-TZVP with def2-SVP on C and H. So were that path's intermediates, and the reactants' complex and the deepest one where the potential binds them by over 34 kJ/mol, in one whole spin. That functional also gave the harmonic vibrations (by finite differences), the dipoles, the Mayer bond orders and the Hirshfeld charges, whose free atoms are spherical, spin-restricted Hartree–Fock ones.", "energies": "Single points on those structures in def2-TZVPD, with no counterpoise correction. ωB97M-V is the main method, and each molecule has the spin that is lowest in it. Open shells are unrestricted, and so is a singlet saddle, pair's complex or molecule with a partly filled d shell, where ωB97X-D3(BJ) finds that lower. Those states were tested for stability only in that functional, from which the others start. The d⁰ molecules of Cr, Ru and Os were tested too, unless a doubt says otherwise, but are taken as open shells only where all four functionals prefer that by 8 kJ/mol or more, since exact exchange favours it. Other singlet molecules are restricted and untested. r²SCAN has no exact exchange, and usually puts barriers too low. Spin–orbit coupling is left out, but for the levels of free O, OH and halogen atoms, which are from separate first-order PBE0 runs in our DFT code.", "thermal_terms": "Ideal gases at 1 bar, of rigid rotors with unscaled harmonic vibrations, each in one conformer. The entropy of modes under about 100 cm⁻¹ is damped by Grimme's formula. All the methods share these terms.", "rates": "Transition-state theory from the free reactants over each saddle, with Eckart's tunnelling. That is in series with their meeting, as hard spheres 5 Å across, and with the products' parting, by detailed balance with such a meeting (or for a single product, with its falling apart at kT/h). They're forward rates, in the limit of high pressure, with any complex in a steady state. An error of 10 kJ/mol changes one eightfold at 300 °C. The shared entropies' error can be tenfold too, and isn't in the spread."}, "known_errors": ["Against measurements on small molecules, ωB97M-V missed three of our five marks. Its reaction enthalpies are off by 7 kJ/mol on average (8%) in 27 cases with no transition metal, which passed, and by 20 (24%) in 14 with one, which missed. Its 16 rates of abstraction are off threefold on average, which passed. Its 12 other rates are off twentyfold, and their changes between like cases by 106%, which missed. The worst are its only two of transition metals: Ti(NMe2)4 with NH3 is ten million times too slow, for no known reason, and Fe(CO)4 with H2, which changes spin, 20,000 times too fast. Its 20 activation energies are off by 7 kJ/mol (42%), which missed. In that order CCSD(T), which lacks that Ti case, is off by 6%, 16%, elevenfold, eightfold and 21%. Four more cases have no calculated rate. Nearly all the rates are of silanes and germanes, and none is of Mo, W, Ru, Rh or Ir, nor of an exchange between centres, a silylation, an addition to an oxo or a transfer of O.", "In 47 random cases with a rate, most of them small, a separate search from other random starts gave one over ten times higher in 1 (2%), by 300,000 times, and over ten times lower in 2.", "DFT refines only the potential's lowest saddle for a stage, unless that fails. "], "molecules": {"Ti(CH3CH(CH3)O)4": {"spin": "singlet", "reacting_bonds": ["Ti–O 1.80 Å, order 0.97"], "dipole_D": 1.96, "symmetry_number": 1}, "BH3": {"spin": "singlet", "reacting_bonds": ["B–H 1.20 Å, order 0.98"], "charges_e": ["B +0.18"], "dipole_D": 0.0, "symmetry_number": 6}, "TiH(CH3CH(CH3)O)3": {"spin": "singlet", "reacting_bonds": ["Ti–H 1.70 Å, order 0.95"], "dipole_D": 3.46, "symmetry_number": 1}, "BH2OCH(CH3)2": {"spin": "singlet", "reacting_bonds": ["B–O 1.34 Å, order 1.39"], "charges_e": ["B +0.18"], "dipole_D": 1.92, "symmetry_number": 1}}, "reaction_enthalpy_at_298_K_kJ_mol": {"ωB97M-V": -12.2, "PW6B95-D3(BJ)": -8.7, "PBE0-D3(BJ)": -8.0, "r²SCAN-D4": -1.0, "range": "11.2 kJ/mol, of values near zero", "signs": "too near zero to tell"}, "of_which_zero_point_kJ_mol": 6.5, "reaction_entropy_at_298_K_J_mol_K": 38.3, "ωB97M-V_reaction_free_energy_at_1_bar_kJ_mol": {"100 °C": -27.0, "200 °C": -31.6, "300 °C": -36.2, "400 °C": -40.9}, "paths": [{"whole_spin": "singlet", "tries": 88, "path": "The lowest found. A lower one may exist.", "stages": [{"no_barrier": "On the potential the free reactants can fall together into an intermediate with both the old and the new bonds with no barrier. ωB97X-D3(BJ) single points at 21 places on that approach, from +7 to -124 kJ/mol over those molecules in their lowest spins, show none over 4 kJ/mol, though one between two of them wouldn't show, and that functional and basis tend to bind more than ωB97M-V does."}, {"no_barrier": "On the potential the free products can fall together into an intermediate with both the old and the new bonds with no barrier. ωB97X-D3(BJ) single points at 26 places on that approach, from +9 to -125 kJ/mol over those molecules in their lowest spins, show none over 4 kJ/mol, though one between two of them wouldn't show, and that functional and basis tend to bind more than ωB97M-V does."}], "lowest_complexes_found": [{"what": "an intermediate with both the old and the new bonds", "enthalpy_over_the_free_reactants_at_298_K_kJ_mol": {"ωB97M-V": -119.5, "PW6B95-D3(BJ)": -123.2, "PBE0-D3(BJ)": -127.0, "r²SCAN-D4": -125.0, "range": "7.5 kJ/mol, 6% of their mean size", "signs": "agree"}, "entropy_at_298_K_J_mol_K": -158.0, "parting": ["Ti–O 1.94 Å, order 0.51", "B–H 1.25 Å, order 0.74"], "forming": ["Ti–H 2.10 Å, order 0.21", "B–O 1.55 Å, order 0.60"], "charge_on_the_first_reactants_atoms_e": 0.28}]}], "rates": {"no_saddle": "The methods enter only by the reaction's free energy, so their agreement says nothing of the rate's error.", "°C": [100, 200, 300, 400], "log10_rate_constant_cm3_per_molecule_and_s": {"hard spheres": [-9.2, -9.2, -9.1, -9.1]}, "ωB97M-V_log10_chance_per_collision": [0.0, 0.0, 0.0, 0.0], "ωB97M-V_limited_at_300_°C_by": "the reactants' meeting, so this is only a ceiling, and the need to line up can make the real rate far lower"}, "run_times": ["search over shapes, conformers and spins, with the learned potential OrbMol-v2, 2 runs (35 to 45 atoms): 221 to 238 s each on 16 vCPUs (AMD EPYC).", "ωB97X-D3(BJ) relaxations and vibrations, and single points in four functionals, in PySCF (45 atoms): 8,391 s on 32 vCPUs (Intel Xeon).", "search over shapes, conformers and spins, with the learned potential OrbMol-v2, 2 runs (4 to 14 atoms): 12 to 52 s each on 4 vCPUs (AMD EPYC).", "ωB97X-D3(BJ) relaxations and vibrations, and single points in four functionals, in PySCF, 2 runs (4 to 14 atoms): 14 to 500 s each on 4 vCPUs (AMD EPYC).", "ωB97X-D3(BJ) relaxations and vibrations, and single points in four functionals, in PySCF (35 atoms): 4,682 s on 16 vCPUs (AMD EPYC).", "search for a reaction's path, with the learned potential OrbMol-v2 (49 atoms): 3,071 s on 16 vCPUs (AMD EPYC).", "ωB97X-D3(BJ) single points along a path, in PySCF, 2 runs (49 atoms): 1,714 to 2,018 s each on 32 vCPUs (AMD EPYC).", "ωB97X-D3(BJ) relaxation of a complex, its vibrations, and single points in four functionals, in PySCF (49 atoms): 13,666 s on 32 vCPUs (Intel Xeon)."]}